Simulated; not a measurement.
{"formula": "Sr2ZnO3", "space_group": "Pnma", "property": "elastic stiffness", "method": {"name": "r²SCAN, from the stresses under strains of about 1% with the atoms relaxed, at 0 K", "program": "dft", "known_error": "In our tests of r²SCAN on semiconductors and insulators without moments, the bulk modulus was typically 6% from the measured one (167 crystals), and the shear modulus 4%, mostly too high (57)."}, "notes": ["The constants are the independent ones, in Voigt's notation, with x along a and y in the plane of a and b.", "The first three moduli are a polycrystal's, as Hill's means of Reuss's and Voigt's bounds, and they give the sound speeds and the Debye temperature. The hydrostatic bulk modulus is a single crystal's, in the limit of zero pressure. The minimum conductivity is Cahill's estimate of what vibrations alone would carry in the same solid fully disordered, at high temperature, and isn't the crystal's.", "An elastically stable crystal can still have unstable vibrations.", "The remaining notes are on the crystal's structure and ground state.", "The gap in r²SCAN is typically 20 to 30% too narrow, by our tests."], "values": {"bulk_modulus_GPa": 96.4, "shear_modulus_GPa": 53.2, "young_modulus_GPa": 135, "poisson_ratio": 0.27, "elastically_stable": true, "elastic_constants_GPa": {"C11": 162, "C12": 69.4, "C13": 69.1, "C22": 180, "C23": 54.3, "C33": 144, "C44": 51.8, "C55": 59.5, "C66": 59.3}, "density_g_per_cm3": 5.47, "hydrostatic_bulk_modulus_GPa": 96.0, "bulk_modulus_bounds_GPa": [96.0, 96.9], "shear_modulus_bounds_GPa": [52.7, 53.7], "universal_anisotropy_index": 0.1, "bulk_over_shear_modulus": 1.81, "young_moduli_along_x_y_z_GPa": [117, 145, 111], "linear_compressibilities_along_x_y_z_per_TPa": [3.0, 3.1, 4.32], "longitudinal_sound_speed_km_per_s": 5.53, "transverse_sound_speed_km_per_s": 3.12, "mean_sound_speed_km_per_s": 3.47, "debye_temperature_K": 422, "minimum_lattice_thermal_conductivity_W_per_m_K": 1.1}, "structure": {"cell": {"a": 7.222, "b": 3.485, "c": 13.917}, "sites": [["Sr", "4c", 0.0912, 0.25, 0.2175], ["Sr", "4c", 0.2196, 0.25, 0.9514], ["Zn", "4c", 0.1121, 0.25, 0.6248], ["O", "4c", 0.0197, 0.25, 0.4], ["O", "4c", 0.1655, 0.25, 0.7667], ["O", "4c", 0.363, 0.25, 0.5711]], "relaxed_in": "r²SCAN", "starting_structure": "a guess, made by putting other elements into another crystal's structure, and relaxing or resizing it with learned potentials"}, "ground_state": {"method": "r²SCAN", "program": "dft", "energy_above_hull_meV_per_atom": 6, "magnetic_order": "none"}, "run_times": {"this_property": ["r²SCAN relaxation in a fixed cell for the elastic constants, 7 runs (24 atoms, 56 k-points): from 8 s (1 step) to 31 s (6 steps) on 16 vCPUs, summing to 2.4 min."]}}